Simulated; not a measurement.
{"formula": "AuCr4Se8", "space_group": "F-43m", "property": "plasma frequency and Fermi velocity", "method": {"name": "r²SCAN", "program": "The DFT code and BoltzTraP2 26.3.1", "known_error": "In our tests on 28 metals, its plasma frequencies missed the measured ones by 13% in the median and were mostly too high, most of all in the magnets Fe and FeSn, at 1.7 and 2.6 times the measured."}, "notes": ["BoltzTraP2 interpolated the bands from 35 irreducible k-points. The sums over the Fermi surface are at 300 K, without spin–orbit coupling. The plasma frequency is Drude's, unscreened. All electrons are taken to have one mean free path λ, which isn't calculated. Correlations that make electrons heavier are left out.", "These are the figures of the magnetic order that is given, and can change much with that order.", "The remaining notes are on the crystal's structure and ground state.", "Without a U, r²SCAN can turn an insulating sulfide or selenide with moments into a metal, as r²SCAN did GaV₄S₈ in our tests, though most such metals had no gap in HSE06 either.", "r²SCAN can give a metal moments that are too large, or that the real one lacks, and can choose the wrong order."], "values": {"plasma_frequency_eV": 2.23, "rms_fermi_velocity_1e5_m_per_s": 2.91, "resistivity_times_mean_free_path_1e-16_ohm_m2": 35.7, "spin_polarisation_of_current_percent": -40}, "structure": {"cell": {"a": 10.429}, "sites": [["Au", "4a", 0, 0, 0], ["Cr", "16e", 0.3817, 0.3817, 0.3817], ["Se", "16e", 0.1383, 0.1383, 0.1383], ["Se", "16e", 0.6198, 0.6198, 0.6198]], "relaxed_in": "r²SCAN", "starting_structure": "a guess, made by putting other elements into a known structure and scaling its cell"}, "ground_state": {"method": "r²SCAN", "program": "dft", "energy_above_hull_meV_per_atom": 46, "magnetic_order": "ferromagnetic"}, "notes_on_the_results": {"notes": ["The mean plasma frequency is 1.23 eV for the majority spin and 1.87 eV for the minority spin, which add in squares. In these sums the two spins have 0.31 and 0.18 states per eV and atom, with root-mean-square velocities of 2.00 and 4.01 × 10⁵ m/s. With one relaxation time, the current's spin polarisation is 40%, in favour of the minority spin."]}, "run_times": {"this_property": ["r²SCAN single point with band energies, 3 runs (13 atoms, 7×7×7 k-mesh, spin-polarised): from 18 s (bands at 20 k-points) to 57 s (bands at 320 k-points) on 16 vCPUs (AMD EPYC), summing to 93 s.", "BoltzTraP2, band interpolation and Boltzmann transport, 2 runs (13 atoms): 4 s (8 bands, 20 irreducible k-points) and 5 s (9 bands, 35 irreducible k-points) on 4 vCPUs (Intel Xeon).", "Together these used 25 vCPU-minutes."]}}